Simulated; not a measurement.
{"formula": "Sc8CoIn3", "space_group": "P6_3mc", "property": "orbital make-up of the electronic states", "method": {"name": "r²SCAN, with Löwdin's projections of the states", "program": "our DFT code", "known_error": "In our tests on 61 crystals, our DFT code and VASP agreed within 0.05 eV on a centre and 1 point on a share nine times in ten, but another choice of orbitals often changes a share by 10 to 60% of itself, and typically moves a centre by 0.1 eV, or by 0.3 for an early metal's d and 0.7 for a metal's p."}, "notes": ["Our DFT code projects the states on free atoms' orbitals, made orthogonal by Löwdin's method, and our own script averages over energy, so counts and shares are approximate.", "A shell's centre is the mean energy of the middle 80% of its filled states, over all its element's atoms, and its marks are the means around their 10% and 90% points. Its count includes its share of the bonds, so a formally empty shell has one too.", "Energies are from the Fermi level, and states are counted down to −12 eV, or −17 for Sc 3d, In 5s and In 5p. A shell may have gaps between its marks, so its centre is a mean and needn't be a level. Weight in a distant band can pull a mark far out, and the centre too.", "Densities of states are of both spins, and are converged to about 5%, except beside narrow peaks and in dips. Those at the Fermi level are averaged over about 0.1 eV, so beside a steep edge they take in its tail.", "The rest of the states lies in shells that aren't named, such as most elements' outer s, or in no orbital, as between the atoms. Most metals' empty p shells aren't projected on, so their neighbours' counts and shares take in part of that weight.", "The d shell of Sc is wide enough to take in part of the neighbours' states, so its weight in the filled states and at the Fermi level can be too high.", "These states are calculated without spin–orbit coupling, which would split In 5p.", "The remaining notes are on the crystal's structure and ground state.", "r²SCAN can give a metal moments that are too large, or that the real one lacks, and can choose the wrong order."], "caution": "The crystal's structure or ground state is in some doubt; see the notes after the results.", "values": {"filled_shells": {"Sc 3d": {"electrons_per_atom": 1.8, "centre_eV": -1.33, "lower_mark_eV": -3.6, "upper_mark_eV": -0.3}, "Co 3d": {"electrons_per_atom": 7.9, "centre_eV": -1.81, "lower_mark_eV": -2.5, "upper_mark_eV": -1.1}, "In 5s": {"electrons_per_atom": 1.3, "centre_eV": -5.94, "lower_mark_eV": -7.0, "upper_mark_eV": -3.5}, "In 5p": {"electrons_per_atom": 2.9, "centre_eV": -1.92, "lower_mark_eV": -3.8, "upper_mark_eV": -0.7}}, "states_at_the_fermi_level_per_eV_per_atom": 0.21, "mean_states_per_eV_per_atom_in_ranges_from_the_fermi_level": {"−1.5 to 0 eV": 0.93, "−0.3 to 0 eV": 0.53, "0 to 0.3 eV": 0.33, "0 to 1.5 eV": 1.11}, "shares_at_the_fermi_level_percent": {"Sc 3d": 75, "In 5p": 8, "Co 3d": 4, "In 5s": 1, "the rest": 12}, "states_at_the_fermi_level_per_eV_per_atom_of_its_element": {"Sc 3d": 0.24, "Co 3d": 0.11, "In 5s": 0.004, "In 5p": 0.065}}, "structure": {"cell": {"a": 9.706, "c": 6.484}, "sites": [["Sc", "2a", 0, 0, 0], ["Sc", "2b", "1/3", "2/3", 0.102], ["Sc", "6c", 0.1798, 0.8202, 0.7756], ["Sc", "6c", 0.469, 0.531, 0.4923], ["Co", "2b", "1/3", "2/3", 0.7125], ["In", "6c", 0.1633, 0.8367, 0.245]], "relaxed_in": "r²SCAN", "starting_structure": "a guess, made by putting other elements into another crystal's structure, and relaxing or resizing it with learned potentials"}, "ground_state": {"method": "r²SCAN", "program": "our DFT code", "energy_above_hull_meV_per_atom": 0, "magnetic_order": "antiferromagnetic", "kind_of_order_is_decided_in_this_method": false}, "notes_on_the_results": {"notes": ["Within 1.5 eV of the Fermi level the density of states, per eV and atom and averaged over about 0.1 eV, is highest (1.82) at +1.05 eV. Within 1.5 eV of the Fermi level it is lowest (0.21) at +0.05 eV.", "The remaining notes are on the crystal's structure and ground state.", "The magnetic order is undecided, since the lowest states are too close to rank with confidence."]}, "run_times": {"this_property": ["Our DFT code, r²SCAN single point with density of states (48 atoms, 75 k-points, 320-point k-mesh for the density of states, spin-polarised): 35 min on 16 vCPUs (AMD EPYC)."]}}